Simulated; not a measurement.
{"reaction": "WOCl4 + AlH3 → WH(O)Cl3 + AlH2Cl", "what": "Exchange of ligands in the gas: Cl on W changes places with H on the Al of AlH3.", "about": "One reaction of two uncharged molecules in the gas. The first is a precursor for atomic layer or chemical vapour deposition, a fragment of one or the product of its earlier exchanges, and the other a co-reactant, etchant, by-product or radical that it may meet. Such reactions run where doses overlap, and are only analogues of those on a surface. The reaction was listed by rule, so the same pair may react faster in another way, and its molecules may never have been made. Each is taken as a monomer, though some, such as BH3 and many of Al's, dimerise. Formulas show which atoms are joined, and no multiple bonds.", "method": {"program": "PySCF 2.15.1, in Gaussian basis sets with density fitting. Elements beyond Kr have scalar-relativistic core potentials, and lighter ones no relativity.", "search": "The learned potential OrbMol-v2 searched each molecule's shapes, conformers and spins. It sought the path from random guesses with the bonds half made, and by drawing the free molecules together, and followed each saddle down on both sides. Isomers of one complex are taken to interconvert freely.", "structures": "The lowest few forms of each molecule and the lowest path's saddles were relaxed in ωB97X-D3(BJ), in def2-TZVP with def2-SVP on C and H. So were that path's intermediates, and the reactants' complex and the deepest one where the potential binds them by over 34 kJ/mol, in one whole spin. That functional also gave the harmonic vibrations (by finite differences), the dipoles, the Mayer bond orders and the Hirshfeld charges, whose free atoms are spherical, spin-restricted Hartree–Fock ones. A structure that is marked as repeated is ωB97X-V's instead, as are its vibrations.", "energies": "Single points on those structures in def2-TZVPD, with no counterpoise correction. ωB97M-V is the main method, and each molecule has the spin that is lowest in it. Open shells are unrestricted, and so is a singlet saddle, pair's complex or molecule with a partly filled d shell, where ωB97X-D3(BJ) finds that lower. Those states were tested for stability only in that functional, from which the others start. The d⁰ molecules of Cr, Ru and Os were tested too, unless a doubt says otherwise, but are taken as open shells only where all four functionals prefer that by 8 kJ/mol or more, since exact exchange favours it. Other singlet molecules are restricted and untested. r²SCAN has no exact exchange, and usually puts barriers too low. Spin–orbit coupling is left out, but for the levels of free O, OH and halogen atoms, which are from separate first-order PBE0 runs in our DFT code.", "CCSD(T)": "On restricted Hartree–Fock orbitals with a frozen core, in def2-TZVPP, plus MP2's change on going to def2-QZVPP. It isn't extrapolated to a complete basis. Transition metals' outer s and p shells, and the d shells of Ga to Br and In to I, are correlated in these valence bases with no counterpoise correction, which overbinds their saddles and complexes (by up to 26 kJ/mol, or 39%, in a few tests in MP2).", "thermal_terms": "Ideal gases at 1 bar, of rigid rotors with unscaled harmonic vibrations, each in one conformer. The entropy of modes under about 100 cm⁻¹ is damped by Grimme's formula. All the methods share these terms.", "rates": "Transition-state theory from the free reactants over each saddle, with Eckart's tunnelling. That is in series with their meeting, as hard spheres 5 Å across, and with the products' parting, by detailed balance with such a meeting (or for a single product, with its falling apart at kT/h). They're forward rates, in the limit of high pressure, with any complex in a steady state. An error of 10 kJ/mol changes one eightfold at 300 °C. The shared entropies' error can be tenfold too, and isn't in the spread."}, "known_errors": ["Against measurements on small molecules, ωB97M-V missed three of our five marks. Its reaction enthalpies are off by 7 kJ/mol on average (8%) in 27 cases with no transition metal, which passed, and by 20 (24%) in 14 with one, which missed. Its 16 rates of abstraction are off threefold on average, which passed. Its 12 other rates are off twentyfold, and their changes between like cases by 106%, which missed. The worst are its only two of transition metals: Ti(NMe2)4 with NH3 is ten million times too slow, for no known reason, and Fe(CO)4 with H2, which changes spin, 20,000 times too fast. Its 20 activation energies are off by 7 kJ/mol (42%), which missed. In that order CCSD(T), which lacks that Ti case, is off by 6%, 16%, elevenfold, eightfold and 21%. Four more cases have no calculated rate. Nearly all the rates are of silanes and germanes, and none is of Mo, W, Ru, Rh or Ir, nor of an exchange between centres, a silylation, an addition to an oxo or a transfer of O.", "In 47 random cases with a rate, most of them small, a separate search from other random starts gave one over ten times higher in 1 (2%), by 300,000 times, and over ten times lower in 2.", "DFT refines only the potential's lowest saddle for a stage, unless that fails. "], "molecules": {"WOCl4": {"spin": "singlet", "reacting_bonds": ["W–Cl 2.28 Å, order 1.10"], "charges_e": ["W +0.69"], "dipole_D": 0.46, "symmetry_number": 4}, "AlH3": {"spin": "singlet", "reacting_bonds": ["Al–H 1.59 Å, order 0.95"], "charges_e": ["Al +0.49"], "dipole_D": 0.0, "symmetry_number": 6}, "WH(O)Cl3": {"spin": "singlet", "reacting_bonds": ["W–H 1.69 Å, order 0.91"], "charges_e": ["W +0.64"], "dipole_D": 0.66, "symmetry_number": 1}, "AlH2Cl": {"spin": "singlet", "reacting_bonds": ["Al–Cl 2.10 Å, order 1.18"], "charges_e": ["Al +0.52"], "dipole_D": 1.3, "symmetry_number": 2}}, "reaction_enthalpy_at_298_K_kJ_mol": {"ωB97M-V": -92.7, "PW6B95-D3(BJ)": -83.2, "PBE0-D3(BJ)": -84.8, "r²SCAN-D4": -79.9, "CCSD(T)": -88.6, "range": "12.8 kJ/mol, 15% of their mean size", "signs": "agree"}, "of_which_zero_point_kJ_mol": 7.1, "reaction_entropy_at_298_K_J_mol_K": 32.0, "ωB97M-V_reaction_free_energy_at_1_bar_kJ_mol": {"100 °C": -104.8, "200 °C": -108.0, "300 °C": -111.3, "400 °C": -114.5}, "paths": [{"whole_spin": "singlet", "tries": 64, "path": "The lowest found. A lower one may exist.", "stages": [{"no_barrier": "On the potential the free reactants can fall together into an intermediate with both the old and the new bonds with no barrier. ωB97X-D3(BJ) single points at 18 places on that approach, from +1 to -131 kJ/mol over those molecules in their lowest spins, show none over 4 kJ/mol, though one between two of them wouldn't show, and that functional and basis tend to bind more than ωB97M-V does."}, {"repeated": "So it was repeated in ωB97X-V, which gave any structure and vibrations here. ", "saddle_between": "an intermediate with both the old and the new bonds and the products' complex, by descents in DFT", "imaginary_mode_cm-1": "142i", "enthalpy_over_the_free_reactants_at_298_K_kJ_mol": {"ωB97M-V": -81.4, "PW6B95-D3(BJ)": -85.1, "PBE0-D3(BJ)": -81.2, "r²SCAN-D4": -77.1, "CCSD(T)": -83.9, "range": "8.0 kJ/mol, 10% of their mean size", "signs": "agree"}, "of_which_zero_point_kJ_mol": 11.5, "entropy_at_298_K_J_mol_K": -145.6, "parting": ["W–Cl 2.61 Å, order 0.45", "Al–H 1.92 Å, order 0.23"], "forming": ["W–H 1.76 Å, order 0.67", "Al–Cl 2.22 Å, order 0.79"], "other_bonds_between_the_two": ["W–Al 3.18 Å, order 0.16", "Cl–Al 3.01 Å, order 0.14"], "charge_on_the_first_reactants_atoms_e": -0.04, "structure_Å": "W 0.00 0.00 0.00; Cl 0.52 0.52 -2.50; Cl 1.47 1.69 0.35; Cl -0.93 -0.57 1.95; Cl -1.80 1.59 -0.40; O 1.04 -1.31 -0.15; Al -1.54 -0.25 -2.77; H -2.59 0.80 -3.28; H -1.54 -1.78 -3.15; H -1.14 -0.88 -1.01"}], "lowest_complexes_found": [{"what": "the products' complex", "enthalpy_over_the_free_reactants_at_298_K_kJ_mol": {"ωB97M-V": -176.7, "PW6B95-D3(BJ)": -173.2, "PBE0-D3(BJ)": -172.8, "r²SCAN-D4": -164.1, "range": "12.6 kJ/mol, 7% of their mean size", "signs": "agree"}, "entropy_at_298_K_J_mol_K": -136.1, "parting": ["W–Cl 4.50 Å, order 0.00", "Al–H 2.68 Å, order 0.00"], "forming": ["W–H 1.70 Å, order 0.91", "Al–Cl 2.10 Å, order 1.18"], "other_bonds_between_the_two": ["W–Al 3.04 Å, order 0.20", "W–H 1.99 Å, order 0.38", "Cl–Al 2.27 Å, order 0.66"], "charge_on_the_first_reactants_atoms_e": -0.05}, {"what": "an intermediate with both the old and the new bonds", "enthalpy_over_the_free_reactants_at_298_K_kJ_mol": {"ωB97M-V": -95.3, "PW6B95-D3(BJ)": -102.3, "PBE0-D3(BJ)": -100.1, "r²SCAN-D4": -98.2, "range": "7.0 kJ/mol, 7% of their mean size", "signs": "agree"}, "entropy_at_298_K_J_mol_K": -146.7, "parting": ["W–Cl 2.49 Å, order 0.57", "Al–H 1.67 Å, order 0.50"], "forming": ["W–H 1.99 Å, order 0.39", "Al–Cl 2.29 Å, order 0.61"], "other_bonds_between_the_two": ["W–Al 3.09 Å, order 0.19"], "charge_on_the_first_reactants_atoms_e": 0.11}, {"what": "the reactants' complex", "enthalpy_over_the_free_reactants_at_298_K_kJ_mol": {"ωB97M-V": -87.7, "PW6B95-D3(BJ)": -99.7, "PBE0-D3(BJ)": -97.7, "r²SCAN-D4": -104.8, "range": "17.1 kJ/mol, 18% of their mean size", "signs": "agree"}, "entropy_at_298_K_J_mol_K": -150.1, "parting": ["W–Cl 2.28 Å, order 1.18", "Al–H 1.79 Å, order 0.33"], "forming": ["W–H 1.85 Å, order 0.57", "Al–Cl 3.48 Å, order 0.00"], "other_bonds_between_the_two": ["W–Al 2.81 Å, order 0.24", "O–Al 1.85 Å, order 0.64"], "charge_on_the_first_reactants_atoms_e": -0.05}]}], "rates": {"°C": [100, 200, 300, 400], "log10_rate_constant_cm3_per_molecule_and_s": {"ωB97M-V": [-9.4, -9.3, -9.3, -9.3], "PW6B95-D3(BJ)": [-9.4, -9.3, -9.3, -9.3], "PBE0-D3(BJ)": [-9.4, -9.3, -9.3, -9.3], "r²SCAN-D4": [-9.4, -9.3, -9.3, -9.3], "CCSD(T)": [-9.4, -9.3, -9.3, -9.3], "range": [0.0, 0.0, 0.0, 0.0]}, "ωB97M-V_log10_chance_per_collision": [0.0, 0.0, 0.0, 0.0], "ωB97M-V_limited_at_300_°C_by": "the reactants' meeting, so this is only a ceiling, and the need to line up can make the real rate far lower", "ωB97M-V_tunnelling_factor_at_the_highest_saddle": [1.0, 1.0, 1.0, 1.0]}, "doubts": ["Some of these results are doubtful; see the notes after them."], "notes_on_the_results": {"doubts": ["Its highest saddle lies below the free reactants in electronic energy, where transition-state theory overstates the rate."]}, "run_times": ["search over shapes, conformers and spins, with the learned potential OrbMol-v2, 4 runs (4 to 6 atoms): 13 to 22 s each on 4 vCPUs (AMD EPYC, Intel Xeon).", "ωB97X-D3(BJ) relaxations and vibrations, and single points in four functionals, in PySCF, 2 runs (6 atoms): 228 to 356 s each on 8 vCPUs (AMD EPYC).", "ωB97X-D3(BJ) relaxations and vibrations, and single points in four functionals, in PySCF, 2 runs (4 atoms): 15 to 25 s each on 4 vCPUs (AMD EPYC).", "search for a reaction's path, with the learned potential OrbMol-v2 (10 atoms): 245 s on 16 vCPUs (AMD EPYC).", "ωB97X-D3(BJ) single points along a path, in PySCF (10 atoms): 286 s on 8 vCPUs (AMD EPYC).", "ωB97X-D3(BJ) saddle search and vibrations, and single points in four functionals, in PySCF (10 atoms): 3,576 s on 8 vCPUs (AMD EPYC).", "ωB97X-V saddle search and vibrations, and single points in four functionals, in PySCF (10 atoms): 1,580 s on 32 vCPUs (AMD EPYC).", "ωB97X-D3(BJ) relaxation of a complex, its vibrations, and single points in four functionals, in PySCF, 3 runs (10 atoms): 901 to 984 s each on 8 vCPUs (AMD EPYC).", "CCSD(T) in a triple-zeta basis, and MP2 in that and a quadruple-zeta one, in PySCF (10 atoms): 1,909 s on 16 vCPUs (Intel Xeon).", "CCSD(T) in a triple-zeta basis, and MP2 in that and a quadruple-zeta one, in PySCF, 2 runs (6 atoms): 477 to 892 s each on 8 vCPUs (AMD EPYC).", "CCSD(T) in a triple-zeta basis, and MP2 in that and a quadruple-zeta one, in PySCF, 2 runs (4 atoms): 7 to 17 s each on 4 vCPUs (AMD EPYC)."]}